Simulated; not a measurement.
{"property": "energy of slip along a plane", "host": "Mo", "host_structure": "bcc", "slip": "slip by 1/2[1 -1 1] on (1 1 0)", "condition": "+3% of normal strain", "series": ["The slip by 1/2[1 -1 1] on (1 1 0) in bcc Mo, by normal strain"], "definition": "It's the generalised stacking-fault energy: the excess over the perfect crystal, for each unit of area, as the crystal above a plane slips on that below. Its highest value is the unstable fault energy, and isn't a dislocation's Peierls barrier. On the straight path the atoms and the cell relax only along the normal. Its second half mirrors its first. No atom relaxes along the vector, and the plane keeps its smallest cell, so a lower route may exist. The strain lies along the normal, with the plane's lattice held. Every functional's energy is at r²SCAN's constant normal stress, and counts the work done against that, which is most of the strain's effect, so their agreement on it says little.", "method": "r²SCAN, with plane waves and PAW, in a leaning periodic cell of 10 atoms with no vacuum, and one slip plane in its 23 Å. The learned potential PET-MAD mapped 121 shifts, up to 1.0 Å to either side of the straight path, in the unstrained neutral crystal. It found no route over 4% lower, and r²SCAN's top fell by under 2% when it was shaken and freed sideways. The plane waves faded out smoothly about a cutoff of 450 eV, with Gaussian smearing of 0.2 eV, and energies are taken to zero width. It was relaxed on 17×17×2 (generalised) k-points, and its energy is on 32×32×4 (generalised). The DFT code's search for lower electronic states ran on each final structure, and included magnetic ones. PBEsol, RPBE and LDA repeated the highest points as single points on r²SCAN's structures, at 300, 300 and 300 eV. The structures were scaled by 0.993 for PBEsol, 1.008 for RPBE and 0.988 for LDA, which brings the pure host to that functional's own volume. There is no spin–orbit coupling, and no vibration or temperature. Neighbours are listed out to 3.33 Å, or to 1.22 times the nearest one's distance if that is more.", "known_errors": "The energy of slip hasn't been checked against measurements. Cells half as long again moved six curves' tops by 0.3% on average. A search on a wider grid, with about four times the points, found no lower unbroken path for any of 20 curves drawn at random. The effect of strain or of carriers hasn't been checked against measurements.", "geometry_r2SCAN": {"vector_in_the_printed_cells_ang": [0.91, -2.573, 0.0], "its_length_ang": 2.729, "gap_between_the_atomic_planes_ang": 2.295}, "straight_path": {"highest_energy_mJ_per_m2": {"r2SCAN": 1327, "PBEsol": 1265, "RPBE": 1142, "LDA": 1273}, "agreement": "The methods agree on the sign. They span 185, or 15% of their mean size.", "its_share_of_the_vector": 0.5, "steepest_slope_r2SCAN_GPa": 16.12, "curve_r2SCAN": {"share_of_the_vector": [0.1, 0.2, 0.3, 0.4, 0.5], "energy_mJ_per_m2": [199, 618, 1001, 1246, 1327], "restoring_stress_GPa": [13.13, 15.7, 11.77, 5.98, 0.0], "expansion_along_the_normal_ang": [0.03, 0.1, 0.16, 0.2, 0.21], "shortest_distance_across_the_plane_ang": ["Mo–Mo 2.74", "Mo–Mo 2.76", "Mo–Mo 2.79", "Mo–Mo 2.82", "Mo–Mo 2.86"]}, "at_the_highest_point_r2SCAN": {"on_the_coarser_mesh_mJ_per_m2": 1330, "nearest_inequivalent_atoms": [{"element": "Mo", "height_ang": -3.55, "neighbours_ang": "4 Mo at 2.729, 2 Mo at 2.777, 2 Mo at 2.785, 2 Mo at 3.151, 2 Mo at 3.193, 2 Mo at 3.200", "bader_charge_e": 0.0}, {"element": "Mo", "height_ang": -1.26, "neighbours_ang": "4 Mo at 2.729, 2 Mo at 2.785, 2 Mo at 2.860, 2 Mo at 3.151, 2 Mo at 3.200", "bader_charge_e": -0.01}], "cell_ang": [[2.729, 0.0, 0.0], [-0.91, 2.573, 0.0], [0.455, -1.286, 23.155]], "atoms_ang": ["Mo 0.910 1.286 1.043", "Mo 0.000 0.000 3.339", "Mo 0.910 1.286 5.634", "Mo 0.000 0.000 7.921", "Mo 0.910 1.286 10.217", "Mo -0.455 1.286 12.731", "Mo 1.364 0.000 15.027", "Mo -0.455 1.286 17.315", "Mo 1.364 0.000 19.609", "Mo -0.455 1.286 21.905"]}}, "perfect_crystal_r2SCAN": {"space_group": "Im-3m (229)", "unstrained_cell_to_which_the_indices_refer": {"a_ang": 3.151, "b_ang": 3.151, "c_ang": 3.151, "alpha": 90.0, "beta": 90.0, "gamma": 90.0}, "bulk_modulus_at_fixed_shape_and_sites_GPa": 272, "stress_xx_yy_zz_GPa_tension_positive": [5.5, 4.9, 11.8], "atoms": [{"element": "Mo", "neighbours_ang": "4 Mo at 2.729, 4 Mo at 2.784, 2 Mo at 3.151, 4 Mo at 3.198", "bader_charge_e": 0.0}]}, "run_times": ["r²SCAN relaxation of the perfect crystal, in the DFT code (1 atoms): 13 s on 8 vCPUs (AMD EPYC).", "a search of paths of slip on the learned potential PET-MAD (6 atoms): 33 s on 16 vCPUs (AMD EPYC).", "r²SCAN single points of the perfect crystal, in the DFT code (10 atoms): 91 s on 8 vCPUs (AMD EPYC).", "r²SCAN relaxations and single points along a slip, in the DFT code (10 atoms): 1,213 s on 16 vCPUs (AMD EPYC).", "r²SCAN relaxations and single points along a slip, in the DFT code, in which at least one calculation stopped for want of memory (10 atoms): 322 s on 16 vCPUs (AMD EPYC).", "PBEsol search for the perfect crystal's volume, in the DFT code (1 atoms): 5 s on 8 vCPUs (AMD EPYC).", "PBEsol single points on r²SCAN's structures, in the DFT code (10 atoms): 50 s on 16 vCPUs (AMD EPYC).", "RPBE search for the perfect crystal's volume, in the DFT code (1 atoms): 6 s on 8 vCPUs (AMD EPYC).", "RPBE single points on r²SCAN's structures, in the DFT code (10 atoms): 68 s on 16 vCPUs (AMD EPYC).", "LDA search for the perfect crystal's volume, in the DFT code (1 atoms): 5 s on 8 vCPUs (AMD EPYC).", "LDA single points on r²SCAN's structures, in the DFT code (10 atoms): 57 s on 16 vCPUs (AMD EPYC)."]}